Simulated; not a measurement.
{"material": "amorphous Si₅₇Sc₂₃Y₂₀ oxynitride with 29% N", "family": "silicate, aluminate and oxynitride glasses", "design": {"Al": 0, "Mg": 0, "Sr": 0, "La": 0, "Y": 20, "Sc": 23, "Ta": 0, "Ti": 0, "nitrogen": 29}, "nominal_atomic_percent": {"Si": 22.27, "Sc": 8.99, "Y": 7.82, "O": 43.25, "N": 17.67}, "method": "One small cell of this glass, which a learned potential quenched from the melt. r²SCAN in the DFT code relaxed the atoms without spin, in a cell whose volume the potential had set, and HSE06 was run on the result. A gap lies between a cell's highest filled and lowest empty levels at Γ, so tail and defect states count. The formation energy is from the elements' crystals and O₂ and N₂ molecules, with no correction. The quench is many orders of magnitude faster than any real melt's, and the glass has no hydrogen or pores, so a deposited film may be denser or lighter. This composition may crystallise, unmix or lose nitrogen when it is really melted.", "check_against_measurements": "None of these values has been checked against measurements.", "atoms_in_the_cell": {"N": 14, "O": 34, "Sc": 7, "Si": 17, "Y": 7}, "shows_crystalline_order": false, "formation_energy_ev_per_atom": -2.693, "r2scan_gap_ev": 3.604, "hse06_gap_ev": 4.633, "relaxation": {"converged": true, "steps": 10, "energy_change_ev": -0.097, "largest_force_left_ev_per_angstrom": 0.013}, "structure_from_the_learned_potential": {"cubic_cell_side_angstrom": 10.012, "positions_angstrom": {"N": [[9.281, 3.654, 1.458], [9.0, 4.461, 8.763], [3.866, 1.796, 3.242], [2.882, 2.36, 8.155], [8.904, 4.656, 4.273], [4.227, 3.438, 0.394], [1.61, 4.343, 9.694], [7.722, 6.723, 2.613], [4.144, 6.02, 7.641], [8.71, 1.541, 9.688], [6.747, 6.948, 8.481], [2.914, 7.34, 0.889], [5.261, 8.345, 2.503], [0.38, 6.888, 3.721]], "O": [[0.595, 4.498, 6.747], [5.692, 2.581, 8.171], [7.924, 0.381, 1.979], [7.282, 9.692, 4.866], [4.533, 9.799, 4.874], [0.281, 9.338, 0.731], [0.083, 6.152, 0.987], [9.222, 2.071, 3.578], [8.27, 7.081, 5.322], [6.335, 4.878, 6.614], [5.015, 2.152, 5.621], [3.444, 4.2, 5.035], [8.327, 9.133, 7.022], [0.451, 1.21, 7.336], [2.007, 1.993, 0.915], [2.485, 8.342, 3.487], [5.93, 7.586, 6.039], [0.637, 9.044, 5.479], [5.15, 6.084, 3.784], [8.033, 2.303, 6.318], [2.399, 7.047, 5.586], [1.803, 4.508, 2.469], [1.399, 0.657, 2.938], [7.555, 9.138, 9.716], [2.215, 9.532, 7.913], [4.981, 8.41, 9.822], [6.974, 3.682, 0.116], [3.558, 0.001, 1.307], [6.813, 3.135, 3.061], [6.025, 1.284, 0.493], [2.473, 1.268, 5.747], [0.925, 6.603, 8.263], [5.861, 9.65, 7.77], [5.7, 5.832, 1.283]], "Sc": [[6.401, 1.253, 6.804], [4.237, 7.841, 4.439], [9.922, 1.161, 1.737], [1.133, 7.796, 1.748], [2.544, 7.505, 7.582], [8.348, 4.222, 6.472], [4.298, 3.797, 6.813]], "Si": [[7.441, 8.376, 5.872], [6.046, 6.802, 2.584], [3.829, 1.26, 4.871], [2.088, 1.102, 7.361], [1.354, 7.943, 4.599], [5.639, 2.747, 9.78], [8.576, 3.229, 9.877], [0.759, 4.672, 1.235], [0.587, 4.975, 8.339], [8.759, 6.366, 3.901], [5.795, 6.315, 7.213], [8.437, 3.444, 3.141], [4.106, 8.487, 1.196], [6.262, 8.533, 8.843], [2.695, 2.943, 9.721], [2.734, 1.104, 2.162], [7.524, 0.6, 0.431]], "Y": [[1.421, 4.922, 4.67], [7.845, 5.983, 0.331], [4.691, 3.966, 3.115], [9.458, 0.811, 5.38], [6.056, 0.474, 3.144], [9.833, 9.539, 8.621], [3.989, 5.735, 9.913]]}}, "structure_relaxed_by_dft": {"cubic_cell_side_angstrom": 10.012, "positions_angstrom": {"N": [[9.281, 3.651, 1.453], [8.993, 4.461, 8.753], [3.874, 1.805, 3.245], [2.887, 2.372, 8.128], [8.902, 4.658, 4.283], [4.229, 3.453, 0.375], [1.607, 4.33, 9.697], [7.735, 6.72, 2.616], [4.144, 6.03, 7.633], [8.711, 1.541, 9.688], [6.732, 6.939, 8.507], [2.894, 7.321, 0.933], [5.262, 8.326, 2.522], [0.384, 6.881, 3.721]], "O": [[0.58, 4.483, 6.746], [5.709, 2.61, 8.171], [7.937, 0.386, 1.984], [7.282, 9.672, 4.825], [4.519, 9.796, 4.851], [0.288, 9.343, 0.718], [0.088, 6.145, 0.975], [9.252, 2.073, 3.573], [8.281, 7.088, 5.327], [6.348, 4.906, 6.609], [5.018, 2.13, 5.638], [3.471, 4.206, 5.033], [8.292, 9.183, 7.003], [0.453, 1.231, 7.332], [2.026, 1.973, 0.896], [2.478, 8.346, 3.477], [5.94, 7.615, 6.056], [0.611, 9.053, 5.445], [5.171, 6.088, 3.806], [8.004, 2.299, 6.304], [2.394, 7.073, 5.578], [1.766, 4.499, 2.482], [1.405, 0.661, 2.92], [7.523, 9.133, 9.751], [2.2, 9.533, 7.889], [4.962, 8.315, 9.862], [6.974, 3.686, 0.125], [3.588, 10.012, 1.335], [6.836, 3.141, 3.04], [6.033, 1.288, 0.49], [2.465, 1.267, 5.729], [0.956, 6.577, 8.249], [5.785, 9.649, 7.829], [5.706, 5.825, 1.309]], "Sc": [[6.381, 1.233, 6.862], [4.214, 7.844, 4.433], [9.941, 1.152, 1.726], [1.115, 7.78, 1.743], [2.541, 7.507, 7.563], [8.341, 4.198, 6.473], [4.325, 3.824, 6.788]], "Si": [[7.45, 8.383, 5.847], [6.063, 6.79, 2.605], [3.833, 1.264, 4.87], [2.09, 1.107, 7.347], [1.342, 7.955, 4.59], [5.643, 2.753, 9.781], [8.577, 3.232, 9.876], [0.755, 4.665, 1.233], [0.587, 4.956, 8.335], [8.769, 6.367, 3.905], [5.795, 6.337, 7.211], [8.458, 3.442, 3.139], [4.086, 8.471, 1.228], [6.234, 8.524, 8.877], [2.703, 2.939, 9.704], [2.748, 1.111, 2.159], [7.532, 0.605, 0.44]], "Y": [[1.422, 4.917, 4.668], [7.853, 5.978, 0.353], [4.724, 3.978, 3.105], [9.445, 0.813, 5.375], [6.042, 0.448, 3.123], [9.824, 9.57, 8.608], [4.024, 5.779, 9.92]]}}, "run_times": ["a learned potential's quench at 7 K/ps in LAMMPS, 4 melts to a run, 4 runs (399 to 402 atoms): 3,826 to 3,979 s each on 4 vCPUs (AMD EPYC).", "a learned potential's quench of 6 small cells in LAMMPS (79 atoms): 297 s on 4 vCPUs (AMD EPYC).", "r²SCAN relaxation, 6 runs (79 to 82 atoms): 45 to 120 s each on 16 vCPUs (Intel Xeon).", "r²SCAN single point, 6 runs (79 to 82 atoms): 9 to 14 s each on 16 vCPUs (AMD EPYC, Intel Xeon).", "HSE06 single point, 6 runs (79 to 82 atoms): 20 to 33 s each on 16 vCPUs (Intel Xeon)."]}